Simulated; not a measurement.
{"material": "Fm-3m Li₂Se(111) on R-3 BaSnF₆(11-20)", "family": "junctions of semiconductors and insulators", "design": {"substrate": "BaSnF6", "film": "Li2Se", "fit": 1}, "method": "One abrupt interface between two stoichiometric slabs in vacuum, at 0 K, with the film strained to the substrate. Indices are on the axes of each space group's standard setting. Each crystal was relaxed beforehand in r²SCAN+rVV10 in VASP. The learned potential PET-MAD ranked its faces and endings, and with D3 chose the arrangement, and but for magnetic metals and some other magnets set the film's thinning and inner displacements and each slab's far face, which DFT holds as they are. r²SCAN+rVV10 in our DFT code (PAW, 480 eV, dipole correction) relaxed up to 6 Å on each side of the interface, and the same atoms of each slab alone, for up to three pairs of endings. The values are those of the pair with the highest work of separation less the cost of its two cuts, which is the potential's less what the bare slabs gain in DFT. Band edges are those of the unstrained bulk crystals in HSE06, plus any spin–orbit shift from r²SCAN in VASP, lined up by the atoms' potentials in each slab's middle, and followed to the interface along any field there.", "check_against_measurements": {"summary": "The valence offsets were compared with published measurements on 103 pairs, whatever face was measured, and the conduction offsets on 40, many of them derived from measured gaps. They were 0.91 and 0.93 eV off (root mean square). Half of the valence offsets were within 0.38 eV, but 19 missed by over 1 eV, and the worst by 3.9 eV. Sorted afterwards, those with a face that is said to be made neutral by a partly filled plane, or with a warning of a field, did no better than predicting no change, and those with a gap of over 6 eV were about 1.2 eV off. The work and the dipole are unchecked. About a fifth of the library was added after this comparison: most of its magnets, ordered alloys and semimetals, every crystal of over 24 atoms, and those with Pr, Nd or a noble gas.", "properties": {"valence offset": {"bar": "missed, with a mean error in a change of 0.92 eV, against a bar of 0.35 and 1.76 for predicting no change", "least_change_taken_as_resolved": "0.95 eV"}, "conduction offset": {"bar": "missed, with a mean error in a change of 0.70 eV, against a bar of 0.35 and 1.42 for predicting no change", "least_change_taken_as_resolved": "0.95 eV"}}}, "known_limit": "Our DFT code often warns that a k-mesh, which is shifted off Γ, lacks the crystal's symmetry. For 107 bulk crystals with that warning, the HSE06 gaps were within 0.1 eV of VASP's. Its effect on the slabs is untested.", "warnings": ["Nothing tests how far the two crystals would react in time, or whether this interface could be grown. Other faces, endings or oxygen contents can give very different values."], "substrate": {"formula": "BaSnF6", "space_group": "R-3", "lattice_lengths_A": [7.32, 7.32, 7.318], "face": "(11-20)", "cells_in_the_ending": 1, "outer_planes_before_relaxing": "F, F at 0.4 Å, F at 1.1 Å, BaSn at 1.5 Å", "on_the_relaxed_bare_face": "each element's outermost atom lies at a depth of 0.0 Å for F, 1.4 Å for Sn and 1.6 Å for Ba", "hse06_gap_eV": 7.75, "r2scan_rvv10_gap_without_spin_orbit_coupling_eV": 6.27, "spin_orbit_coupling_included": true, "bare_ionisation_energy_eV": 11.16, "bare_electron_affinity_eV": 3.41}, "film": {"formula": "Li2Se", "space_group": "Fm-3m", "lattice_lengths_A": [5.954, 5.954, 5.954], "face": "(111)", "cells_in_the_ending": 1, "outer_planes_before_relaxing": "Li, Se at 0.9 Å, Li at 1.7 Å", "on_the_relaxed_bare_face": "each element's outermost atom lies at a depth of 0.0 Å for Li and 0.7 Å for Se", "note": "The lattice lengths are the unstrained crystal's, and the bare levels the strained film's.", "hse06_gap_eV": 3.68, "r2scan_rvv10_gap_without_spin_orbit_coupling_eV": 3.4, "spin_orbit_coupling_included": true, "bare_ionisation_energy_eV": 4.9, "bare_electron_affinity_eV": 1.22}, "fit": "6 cells of Li₂Se(111) on 3 of BaSnF₆(11-20), with [1-21] along [0001], in 92.8 Å² and 228 atoms; the film is strained by +0.4% and +0.4% in the plane and −0.1% along its normal", "values": {"valence_offset_eV": 6.02, "conduction_offset_eV": 1.95, "work_of_separation_J_per_m2": 0.33, "shortest_distance_across_A": 1.92, "interface_dipole_eV": -0.25, "alignment": "staggered (type II), with the lower conduction edge in BaSnF₆ and the higher valence edge in Li₂Se"}, "standard_errors": {}, "definitions": {"valence_offset_eV": "The film's valence edge less the substrate's.", "conduction_offset_eV": "The film's conduction edge less the substrate's.", "work_of_separation_J_per_m2": "The energy to part the interface into two relaxed slabs, with the film still strained.", "shortest_distance_across_A": "The shortest distance between an atom of the substrate and one of the film.", "interface_dipole_eV": "How far joining raises the film's levels against the substrate's, from where a common vacuum level puts them."}, "search": ["the learned potential PET-MAD, with D3's dispersion, relaxed 32 placings, and has a work of separation of 0.59 J/m² for this one", "BaSnF₆ ends, before relaxing and in one cell of its face, in F, F at 0.4 Å, F at 1.1 Å, BaSn at 1.5 Å", "Li₂Se ends, before relaxing and in one cell of its face, in Li, Se at 0.9 Å, Li at 1.7 Å"], "other_endings": [], "bonding": "shortest distance across 1.92 Å (Li–F, the film's atom first); contacts within 1.17 times their covalent radii and 0.7 Å of both atoms' shortest: Li–F 4.3 per nm² at 1.92–2.05 Å, Li–Ba 1.1 per nm² at 3.82 Å, Se–Ba 1.1 per nm² at 3.90 Å", "structure": {"cell_A": [[3.659, 6.338, 0.0], [-10.981, 6.338, 0.0], [0.0, 0.0, 51.2]], "symbols": "F F F Ba Sn F F F F F F Ba Sn F F F F F F Ba Sn F F F F F F Ba Sn F F F F F F Ba Sn F F F F F F Ba Sn F F F F F F Ba Sn F F F F F F Ba Sn F F F F F F Ba Sn F F F F F F Ba Sn F F F F F F Ba Sn F F F F F F Ba Sn F F F F F F Ba Sn F F F F F F Ba Sn F F F F F F Ba Sn F F F Li Se Li Li Se Li Li Se Li Li Se Li Li Se Li Li Se Li Li Se Li Li Se Li Li Se Li Li Se Li Li Se Li Li Se Li Li Se Li Li Se Li Li Se Li Li Se Li Li Se Li Li Se Li Li Se Li Li Se Li Li Se Li Li Se Li Li Se Li Li Se Li Li Se Li Li Se Li Li Se Li Li Se Li Li Se Li Li Se Li Li Se Li Li Se Li Li Se Li Li Se Li Li Se Li Li Se Li", "substrate_atoms": 120, "positions_from_the_learned_potential_A": [[-5.25, 8.47, 6.55], [-6.45, 3.86, 6.86], [-5.06, 11.33, 7.54], [-6.08, 6.33, 8.12], [-4.3, 9.52, 7.9], [-3.48, 7.75, 8.34], [-5.79, 9.0, 9.11], [-3.37, 10.38, 9.46], [-9.48, 5.48, 10.22], [-2.09, 6.84, 10.64], [-4.34, 8.13, 11.29], [-1.84, 9.51, 11.66], [-8.54, 6.33, 11.74], [-4.2, 10.86, 12.14], [-6.46, 12.16, 12.81], [-2.71, 7.21, 13.23], [-5.22, 8.63, 13.88], [-6.36, 3.68, 14.3], [-8.61, 4.98, 14.97], [-6.1, 6.34, 15.38], [-4.27, 9.51, 15.38], [-3.59, 7.69, 15.8], [-5.85, 8.99, 16.47], [-6.98, 4.04, 16.89], [-5.83, 11.8, 17.54], [-2.09, 6.85, 17.96], [-4.34, 8.15, 18.63], [-5.5, 3.17, 18.96], [-8.54, 6.34, 19.02], [-7.86, 4.56, 19.49], [-10.08, 5.83, 20.16], [-2.78, 7.19, 20.57], [-5.18, 8.82, 21.42], [-6.31, 3.74, 21.58], [-8.52, 5.08, 22.61], [-6.02, 6.51, 22.57], [-4.06, 9.61, 22.86], [-3.51, 7.74, 23.21], [-5.54, 9.15, 24.1], [-6.52, 4.25, 24.13], [0.85, 2.13, 6.55], [-7.67, 10.2, 6.86], [1.04, 4.99, 7.54], [-7.3, 12.66, 8.12], [1.8, 3.18, 7.9], [-8.36, 7.75, 8.34], [0.31, 2.67, 9.11], [-8.25, 10.38, 9.46], [0.28, 5.48, 10.22], [-6.97, 6.84, 10.64], [-9.22, 8.13, 11.29], [-6.72, 9.51, 11.66], [1.22, 6.33, 11.74], [1.9, 4.52, 12.14], [-0.36, 5.83, 12.81], [-7.59, 7.21, 13.23], [0.88, 2.3, 13.88], [-7.58, 10.02, 14.3], [1.15, 4.98, 14.97], [3.66, 6.34, 15.38], [1.83, 3.17, 15.38], [-8.47, 7.69, 15.8], [0.26, 2.66, 16.47], [-8.2, 10.38, 16.89], [0.27, 5.47, 17.54], [-6.97, 6.85, 17.96], [-9.22, 8.15, 18.63], [-6.71, 9.52, 18.97], [1.22, 6.34, 19.02], [1.91, 4.55, 19.51], [-0.36, 5.81, 20.11], [-7.62, 7.23, 20.57], [0.93, 2.25, 21.39], [-7.6, 10.03, 21.79], [0.99, 4.9, 22.38], [3.63, 6.35, 22.6], [1.82, 3.17, 22.88], [-8.35, 7.79, 23.43], [0.29, 2.59, 23.98], [-8.35, 10.69, 24.26], [-0.37, 8.47, 6.55], [-1.57, 3.86, 6.86], [-3.84, 4.99, 7.54], [-1.2, 6.33, 8.12], [-3.08, 3.18, 7.9], [-2.26, 1.41, 8.34], [-4.57, 2.67, 9.11], [-2.15, 4.04, 9.46], [-4.6, 5.48, 10.22], [2.79, 6.84, 10.64], [0.54, 8.13, 11.29], [-0.62, 3.17, 11.66], [-3.66, 6.33, 11.74], [-2.98, 4.52, 12.14], [-5.24, 5.83, 12.81], [-1.49, 0.87, 13.23], [-0.34, 8.63, 13.88], [-1.48, 3.68, 14.3], [-3.73, 4.98, 14.97], [-1.22, 6.34, 15.38], [-3.05, 3.17, 15.38], [1.29, 7.69, 15.8], [-0.97, 8.99, 16.47], [-2.1, 4.04, 16.89], [-4.61, 5.47, 17.54], [-0.87, 0.51, 17.96], [-3.12, 1.81, 18.63], [-0.62, 3.17, 18.97], [-3.66, 6.34, 19.01], [-2.99, 4.55, 19.52], [-5.23, 5.88, 20.14], [2.15, 7.19, 20.55], [-0.34, 8.54, 21.18], [-1.58, 3.59, 21.67], [-3.85, 4.87, 22.52], [-1.32, 6.2, 22.55], [-3.14, 3.01, 22.74], [1.35, 7.6, 23.21], [-1.02, 8.62, 23.71], [-2.18, 3.86, 24.24], [-0.55, 0.58, 44.65], [-1.77, 2.69, 43.99], [0.68, 2.7, 43.09], [-1.77, 2.69, 41.4], [0.67, 2.7, 40.53], [-0.55, 0.59, 39.69], [0.67, 2.7, 37.98], [-0.55, 0.59, 37.12], [-1.77, 2.7, 36.26], [-0.55, 0.59, 34.54], [-1.77, 2.7, 33.68], [0.67, 2.7, 32.82], [-1.77, 2.7, 31.1], [0.66, 2.7, 30.29], [-0.54, 0.6, 29.33], [0.68, 2.75, 27.69], [-0.47, 0.61, 26.74], [-1.09, 2.85, 25.4], [-4.21, 2.7, 44.65], [-5.43, 4.81, 43.99], [-2.98, 4.81, 43.09], [-5.43, 4.81, 41.4], [-2.99, 4.81, 40.53], [-4.21, 2.7, 39.69], [-2.99, 4.81, 37.98], [-4.21, 2.7, 37.12], [-5.43, 4.81, 36.26], [-4.21, 2.7, 34.54], [-5.43, 4.81, 33.68], [-2.99, 4.81, 32.82], [-5.43, 4.81, 31.1], [-2.97, 4.82, 30.26], [-4.23, 2.71, 29.4], [-2.98, 4.71, 27.51], [-4.3, 2.7, 26.94], [-5.64, 4.57, 25.89], [-0.55, 4.81, 44.65], [-1.77, 6.92, 43.99], [0.67, 6.92, 43.09], [-1.77, 6.92, 41.4], [0.67, 6.92, 40.53], [-0.55, 4.81, 39.69], [0.67, 6.92, 37.98], [-0.55, 4.81, 37.12], [-1.77, 6.92, 36.26], [-0.55, 4.81, 34.54], [-1.77, 6.92, 33.68], [0.67, 6.92, 32.82], [-1.77, 6.92, 31.1], [0.69, 6.93, 30.27], [-0.53, 4.87, 29.31], [0.77, 7.06, 27.54], [-0.44, 4.92, 26.76], [-1.81, 6.99, 26.34], [-7.87, 4.81, 44.65], [-9.09, 6.92, 43.99], [-6.64, 6.92, 43.09], [-9.09, 6.92, 41.4], [-6.65, 6.92, 40.53], [-7.87, 4.81, 39.69], [-6.65, 6.92, 37.98], [-7.87, 4.81, 37.12], [-9.09, 6.92, 36.26], [-7.87, 4.81, 34.54], [-9.09, 6.92, 33.68], [-6.65, 6.92, 32.82], [-9.09, 6.92, 31.1], [-6.64, 6.91, 30.31], [-7.88, 4.81, 29.44], [-6.62, 6.87, 27.7], [-7.95, 4.81, 26.95], [-9.01, 6.95, 26.24], [-4.21, 6.92, 44.65], [-5.43, 9.03, 43.99], [-2.99, 9.04, 43.09], [-5.43, 9.03, 41.4], [-2.99, 9.03, 40.53], [-4.21, 6.92, 39.69], [-2.99, 9.04, 37.98], [-4.21, 6.92, 37.12], [-5.43, 9.04, 36.26], [-4.21, 6.92, 34.54], [-5.43, 9.04, 33.68], [-2.99, 9.04, 32.82], [-5.43, 9.04, 31.1], [-3.01, 9.02, 30.3], [-4.2, 6.88, 29.31], [-3.08, 9.04, 27.7], [-4.28, 6.85, 26.71], [-5.51, 9.06, 25.98], [-7.87, 9.03, 44.65], [1.89, 4.81, 43.99], [-6.65, 11.15, 43.09], [1.89, 4.81, 41.4], [-6.65, 11.15, 40.53], [-7.87, 9.04, 39.69], [-6.65, 11.15, 37.98], [-7.87, 9.04, 37.12], [1.89, 4.81, 36.26], [-7.87, 9.04, 34.54], [1.89, 4.81, 33.68], [-6.65, 11.15, 32.82], [1.89, 4.81, 31.1], [-6.66, 11.16, 30.31], [-7.87, 9.02, 29.46], [-6.67, 11.14, 27.72], [-7.85, 9.0, 26.99], [2.03, 4.77, 26.0]], "relaxed_positions_A": [[-5.25, 8.47, 6.55], [-6.45, 3.86, 6.86], [-5.06, 11.33, 7.54], [-6.08, 6.33, 8.12], [-4.3, 9.52, 7.9], [-3.48, 7.75, 8.34], [-5.79, 9.0, 9.11], [-3.37, 10.38, 9.46], [-9.48, 5.48, 10.22], [-2.09, 6.84, 10.64], [-4.34, 8.13, 11.29], [-1.84, 9.51, 11.66], [-8.54, 6.33, 11.74], [-4.2, 10.86, 12.14], [-6.46, 12.16, 12.81], [-2.71, 7.21, 13.23], [-5.22, 8.63, 13.88], [-6.36, 3.68, 14.3], [-8.61, 4.98, 14.97], [-6.1, 6.34, 15.38], [-4.27, 9.51, 15.38], [-3.59, 7.69, 15.8], [-5.85, 8.99, 16.47], [-6.98, 4.04, 16.89], [-5.83, 11.8, 17.54], [-2.09, 6.85, 17.96], [-4.34, 8.15, 18.63], [-5.49, 3.17, 19.04], [-8.54, 6.35, 19.04], [-7.86, 4.55, 19.45], [-10.07, 5.83, 20.17], [-2.73, 7.17, 20.56], [-5.16, 8.83, 21.37], [-6.33, 3.75, 21.53], [-8.51, 5.07, 22.55], [-6.02, 6.54, 22.67], [-4.05, 9.61, 22.84], [-3.52, 7.73, 23.12], [-5.55, 9.12, 24.02], [-6.49, 4.26, 24.06], [0.85, 2.13, 6.55], [-7.67, 10.2, 6.86], [1.04, 4.99, 7.54], [-7.3, 12.66, 8.12], [1.8, 3.18, 7.9], [-8.36, 7.75, 8.34], [0.31, 2.67, 9.11], [-8.25, 10.38, 9.46], [0.28, 5.48, 10.22], [-6.97, 6.84, 10.64], [-9.22, 8.13, 11.29], [-6.72, 9.51, 11.66], [1.22, 6.33, 11.74], [1.9, 4.52, 12.14], [-0.36, 5.83, 12.81], [-7.59, 7.21, 13.23], [0.88, 2.3, 13.88], [-7.58, 10.02, 14.3], [1.15, 4.98, 14.97], [3.66, 6.34, 15.38], [1.83, 3.17, 15.38], [-8.47, 7.69, 15.8], [0.26, 2.66, 16.47], [-8.2, 10.38, 16.89], [0.27, 5.47, 17.54], [-6.97, 6.85, 17.96], [-9.22, 8.15, 18.63], [-6.7, 9.53, 19.1], [1.21, 6.34, 19.04], [1.91, 4.54, 19.46], [-0.37, 5.81, 20.1], [-7.58, 7.23, 20.54], [0.96, 2.26, 21.24], [-7.6, 10.06, 21.71], [0.98, 4.91, 22.23], [3.64, 6.39, 22.74], [1.81, 3.19, 22.77], [-8.35, 7.79, 23.26], [0.26, 2.56, 23.78], [-8.4, 10.7, 24.17], [-0.37, 8.47, 6.55], [-1.57, 3.86, 6.86], [-3.84, 4.99, 7.54], [-1.2, 6.33, 8.12], [-3.08, 3.18, 7.9], [-2.26, 1.41, 8.34], [-4.57, 2.67, 9.11], [-2.15, 4.04, 9.46], [-4.6, 5.48, 10.22], [2.79, 6.84, 10.64], [0.54, 8.13, 11.29], [-0.62, 3.17, 11.66], [-3.66, 6.33, 11.74], [-2.98, 4.52, 12.14], [-5.24, 5.83, 12.81], [-1.49, 0.87, 13.23], [-0.34, 8.63, 13.88], [-1.48, 3.68, 14.3], [-3.73, 4.98, 14.97], [-1.22, 6.34, 15.38], [-3.05, 3.17, 15.38], [1.29, 7.69, 15.8], [-0.97, 8.99, 16.47], [-2.1, 4.04, 16.89], [-4.61, 5.47, 17.54], [-0.87, 0.51, 17.96], [-3.12, 1.81, 18.63], [-0.6, 3.16, 19.07], [-3.66, 6.34, 19.03], [-3.0, 4.54, 19.46], [-5.22, 5.89, 20.14], [2.18, 7.18, 20.54], [-0.33, 8.55, 21.08], [-1.59, 3.58, 21.6], [-3.83, 4.88, 22.41], [-1.31, 6.16, 22.68], [-3.17, 3.01, 22.68], [1.25, 7.56, 23.1], [-1.09, 8.65, 23.58], [-2.21, 3.82, 24.18], [-0.57, 0.58, 44.6], [-1.79, 2.69, 43.94], [0.65, 2.69, 43.04], [-1.79, 2.69, 41.35], [0.65, 2.69, 40.48], [-0.57, 0.58, 39.64], [0.65, 2.69, 37.93], [-0.57, 0.58, 37.07], [-1.79, 2.69, 36.21], [-0.57, 0.58, 34.49], [-1.79, 2.69, 33.63], [0.65, 2.69, 32.77], [-1.79, 2.69, 31.05], [0.63, 2.7, 30.18], [-0.56, 0.59, 29.3], [0.63, 2.74, 27.6], [-0.54, 0.59, 26.57], [-1.74, 2.84, 25.79], [-4.23, 2.69, 44.6], [-5.45, 4.8, 43.94], [-3.01, 4.81, 43.04], [-5.45, 4.8, 41.35], [-3.02, 4.8, 40.48], [-4.23, 2.69, 39.64], [-3.01, 4.81, 37.93], [-4.23, 2.69, 37.07], [-5.45, 4.81, 36.21], [-4.23, 2.69, 34.49], [-5.45, 4.81, 33.63], [-3.01, 4.81, 32.77], [-5.45, 4.81, 31.05], [-3.01, 4.82, 30.18], [-4.23, 2.69, 29.34], [-3.05, 4.76, 27.59], [-4.23, 2.69, 26.81], [-5.61, 4.59, 25.89], [-0.57, 4.8, 44.6], [-1.79, 6.91, 43.94], [0.65, 6.92, 43.04], [-1.79, 6.91, 41.35], [0.64, 6.92, 40.48], [-0.57, 4.81, 39.64], [0.65, 6.92, 37.93], [-0.57, 4.81, 37.07], [-1.79, 6.92, 36.21], [-0.57, 4.81, 34.49], [-1.79, 6.92, 33.63], [0.65, 6.92, 32.77], [-1.79, 6.92, 31.05], [0.67, 6.92, 30.18], [-0.56, 4.84, 29.3], [0.74, 6.97, 27.58], [-0.51, 4.89, 26.68], [-1.82, 6.97, 26.37], [-7.89, 4.8, 44.6], [-9.11, 6.91, 43.94], [-6.67, 6.92, 43.04], [-9.11, 6.91, 41.35], [-6.68, 6.92, 40.48], [-7.89, 4.81, 39.64], [-6.67, 6.92, 37.93], [-7.89, 4.81, 37.07], [-9.11, 6.92, 36.21], [-7.89, 4.81, 34.49], [-9.11, 6.92, 33.63], [-6.67, 6.92, 32.77], [-9.11, 6.92, 31.05], [-6.66, 6.91, 30.21], [-7.91, 4.81, 29.37], [-6.64, 6.87, 27.65], [-7.97, 4.8, 26.81], [-9.07, 6.93, 26.25], [-4.23, 6.92, 44.6], [-5.45, 9.03, 43.94], [-3.01, 9.03, 43.04], [-5.46, 9.03, 41.35], [-3.02, 9.03, 40.48], [-4.23, 6.92, 39.64], [-3.01, 9.03, 37.93], [-4.23, 6.92, 37.07], [-5.45, 9.03, 36.21], [-4.23, 6.92, 34.49], [-5.45, 9.03, 33.63], [-3.01, 9.03, 32.77], [-5.45, 9.03, 31.05], [-3.03, 9.01, 30.19], [-4.24, 6.89, 29.29], [-3.09, 9.06, 27.65], [-4.3, 6.85, 26.57], [-5.54, 9.05, 25.94], [-7.89, 9.03, 44.6], [1.87, 4.8, 43.94], [-6.67, 11.14, 43.04], [1.87, 4.8, 41.35], [-6.68, 11.14, 40.48], [-7.89, 9.03, 39.64], [-6.67, 11.14, 37.93], [-7.89, 9.03, 37.07], [1.87, 4.81, 36.21], [-7.89, 9.03, 34.49], [1.87, 4.81, 33.63], [-6.67, 11.14, 32.77], [1.87, 4.81, 31.05], [-6.69, 11.15, 30.21], [-7.9, 9.01, 29.38], [-6.71, 11.11, 27.66], [-7.89, 8.98, 26.86], [1.96, 4.73, 25.96]], "largest_force_eV_per_A": 0.068}, "run_times": ["structure search with the learned potential PET-MAD and D3 (228 atoms): 730 s on 16 vCPUs (AMD EPYC).", "r²SCAN+rVV10 potentials and edges of a bulk crystal in our DFT code, 2 runs (3 to 8 atoms): 6 to 9 s each on 16 vCPUs (AMD EPYC).", "HSE06 band edges of a bulk crystal in our DFT code, 2 runs (3 to 8 atoms): 5 to 8 s each on 16 vCPUs (AMD EPYC).", "r²SCAN+rVV10 relaxation of a slab in our DFT code, 3 runs (108 to 228 atoms): 29 to 1,711 s each on 16 vCPUs (AMD EPYC, Intel Xeon).", "r²SCAN+rVV10 single point of a slab in our DFT code, 3 runs (108 to 228 atoms): 116 to 227 s each on 16 vCPUs (AMD EPYC, Intel Xeon)."]}